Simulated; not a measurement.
{"series": "Local modes of an interstitial H paired with another defect, in bixbyite Sc₂O₃", "what_changes": "the partner, with the pair's charge", "about": "These values are gathered from the members' own records, and the series may have further members that aren't given here. A pair of members is compared in the methods that have both. The methods disagree on it if two put it in opposite orders, each by more than any stated margin, and it's otherwise too close to tell if one is within that margin. Signs are counted likewise. A percentage is null where the mean size is within the margin. Agreement between methods doesn't show that they're right.", "quantities": [{"quantity": "the harmonic wavenumber of the highest local vibrational mode of the defect's light atoms and their neighbours, in cm⁻¹", "methods_and_checks": ["Plane-wave PAW DFT in VASP, by finite displacements, in cells of 64 to 224 sites. Each method relaxes the defect itself, on one fixed lattice. A mode counts as local only outside the host's phonon bands, so a defect with none may still vibrate faster than one whose mode lies in a gap between them. Another method's value is for the mode that is highest in r²SCAN, though it may not be that method's own highest. It's r²SCAN's value times their ratio, which may be from a smaller cell or fewer k-points. A small v is a vacancy. For modes of H, r²SCAN passed a check against 43 measured lines, mostly stretches, in Si, Ge, III–V and II–VI compounds and oxides. Taking the anharmonic fundamental where one is given, it was 3.3% off on average and 12% at worst, and its changes between defects in one host were 15% off, with the right sign in all 61 that were over 3%. Ten of those stretches have only a harmonic value, which was 5% too high on average. With the same anharmonic shifts, HSE06 was about 4% off (mostly too high), PBEsol 6% (mostly too low) and RPBE 3%."], "members": [{"member": "v_O–H_i(+1)", "note": "In r²SCAN it lies 64% above the host's phonon bands. The light atom with the largest share is H (98%), which is nearest to Sc at 2.17 Å and Sc at 2.22 Å. The H is substitutional.", "r²SCAN": 1151.0, "HSE06": 1158.0, "PBEsol": 1097.0, "RPBE": 1147.0}, {"member": "v_O–H_i(-1)", "note": "In r²SCAN it lies 116% above the host's phonon bands. The light atom with the largest share is H (99%), which is nearest to Sc at 1.98 Å and Sc at 2.01 Å.", "r²SCAN": 1517.0, "HSE06": 1502.0, "PBEsol": 1403.0, "RPBE": 1510.0}, {"member": "v_O–H_i(0)", "note": "In r²SCAN it lies 84% above the host's phonon bands. The light atom with the largest share is H (99%), which is nearest to Sc at 2.09 Å and Sc at 2.12 Å. The H is substitutional.", "r²SCAN": 1293.0, "HSE06": 1327.0, "PBEsol": 1194.0, "RPBE": 1274.0}, {"member": "v_Sc–H_i(-2)", "note": "In r²SCAN it lies 384% above the host's phonon bands. The light atom with the largest share is H (94%), which is nearest to O at 0.98 Å.", "r²SCAN": 3402.0, "HSE06": 3485.0, "PBEsol": 3145.0, "RPBE": 3239.0}, {"member": "v_Sc–H_i(0)", "note": "In r²SCAN it lies 391% above the host's phonon bands. The light atom with the largest share is H (94%), which is nearest to O at 0.98 Å.", "r²SCAN": 3454.0, "HSE06": 3535.0, "PBEsol": 3223.0, "RPBE": 3306.0}, {"member": "H_i–H_i(0)", "note": "In r²SCAN it lies 511% above the host's phonon bands. The light atom with the largest share is H (52%), which is nearest to H at 0.74 Å and Sc at 2.18 Å. Its form may be metastable in r²SCAN.", "r²SCAN": 4295.0, "HSE06": 4332.0, "PBEsol": 3969.0, "RPBE": 4219.0}, {"member": "N_O–H_i(0)", "note": "In r²SCAN it lies 372% above the host's phonon bands. The light atom with the largest share is H (94%), which is nearest to N at 1.03 Å and Sc at 2.19 Å.", "r²SCAN": 3316.0, "HSE06": 3361.0, "PBEsol": 3139.0, "RPBE": 3237.0}, {"member": "F_O–H_i(-1)", "note": "In r²SCAN it lies 100% above the host's phonon bands. The light atom with the largest share is H (98%), which is nearest to Sc at 1.96 Å and Sc at 2.10 Å.", "r²SCAN": 1406.0, "HSE06": 1427.0, "PBEsol": 1339.0, "RPBE": 1382.0}, {"member": "F_O–H_i(0)", "note": "In r²SCAN it lies 99% above the host's phonon bands. The light atom with the largest share is H (98%), which is nearest to Sc at 1.97 Å and Sc at 2.10 Å.", "r²SCAN": 1398.0, "HSE06": 1430.0, "PBEsol": 1332.0, "RPBE": 1369.0}, {"member": "Mg_Sc–H_i(0)", "note": "In r²SCAN it lies 302% above the host's phonon bands. The light atom with the largest share is H (93%), which is nearest to O at 1.01 Å and Mg at 2.03 Å.", "r²SCAN": 2828.0, "HSE06": 2925.0, "PBEsol": 2546.0, "RPBE": 2708.0}, {"member": "Al_Sc–H_i(+1)", "note": "In r²SCAN it lies 358% above the host's phonon bands. The light atom with the largest share is H (94%), which is nearest to O at 0.99 Å and Sc at 2.18 Å.", "r²SCAN": 3217.0, "HSE06": 3320.0, "PBEsol": 2934.0, "RPBE": 3095.0}, {"member": "Zr_Sc–H_i(0)", "note": "In r²SCAN it lies 101% above the host's phonon bands. The light atom with the largest share is H (98%), which is nearest to Zr at 2.03 Å and Sc at 2.11 Å.", "r²SCAN": 1410.0, "HSE06": 1426.0, "PBEsol": 1326.0, "RPBE": 1385.0}], "agreement": {"margin": 10.0, "all methods": {"on_each_member's_sign": {"agree": 12, "disagree": 0}, "on_each_pair's_order": {"agree": 62, "disagree": 0, "too_close_to_tell": 4}}, "HSE06 against r²SCAN": {"on_each_member's_sign": {"agree": 12, "disagree": 0}, "on_each_pair's_order": {"agree": 63, "disagree": 0, "too_close_to_tell": 3}, "mean_difference": 45.1, "mean_absolute_difference_as_percent_of_the_mean_size": 2.0, "mean_absolute_difference_in_changes_between_members_as_percent_of_their_mean_size": 3.5}, "PBEsol against r²SCAN": {"on_each_member's_sign": {"agree": 12, "disagree": 0}, "on_each_pair's_order": {"agree": 62, "disagree": 0, "too_close_to_tell": 4}, "mean_difference": -170.0, "mean_absolute_difference_as_percent_of_the_mean_size": 7.1, "mean_absolute_difference_in_changes_between_members_as_percent_of_their_mean_size": 9.2}, "RPBE against r²SCAN": {"on_each_member's_sign": {"agree": 12, "disagree": 0}, "on_each_pair's_order": {"agree": 63, "disagree": 0, "too_close_to_tell": 3}, "mean_difference": -68.0, "mean_absolute_difference_as_percent_of_the_mean_size": 2.8, "mean_absolute_difference_in_changes_between_members_as_percent_of_their_mean_size": 5.2}}}]}